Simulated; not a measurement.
{"formula": "RaN", "space_group": "C2/m", "property": "orbital make-up of the electronic states", "method": {"name": "r²SCAN+rVV10, with Löwdin's projections of the states", "program": "our DFT code", "known_error": "In our tests on 61 crystals, our DFT code and VASP agreed within 0.05 eV on a centre and 1 point on a share nine times in ten, but another choice of orbitals often changes a share by 10 to 60% of itself, and typically moves a centre by 0.1 eV, or by 0.3 for an early metal's d and 0.7 for a metal's p."}, "notes": ["Our DFT code projects the states on free atoms' orbitals, made orthogonal by Löwdin's method, and our own script averages over energy, so counts and shares are approximate.", "A shell's centre is the mean energy of the middle 80% of its filled states, over all its element's atoms, and its marks are the means around their 10% and 90% points. Its count includes its share of the bonds, so a formally empty shell has one too.", "What a shell has below the lowest energy that is counted, as in the 2s bands of N, O and F, is left out, so its count can be short.", "Energies are from the valence-band top, and states are counted down to −12 eV. A shell may have gaps between its marks, so its centre is a mean and needn't be a level. Weight in a distant band can pull a mark far out, and the centre too.", "The shares of the highest filled and the lowest empty state are means over any states that are degenerate with them. Those within 0.3 eV can differ, since a flatter band nearby can outweigh that state.", "The rest of the states lies in shells that aren't named, such as most elements' outer s, or in no orbital, as between the atoms. At the lowest empty state it is so large that the named shells are a poor description. Most metals' empty p shells aren't projected on, so their neighbours' counts and shares take in part of that weight.", "The empty d shell of Ra is projected on for the shares, and not for the counts.", "The d shell of Ra is wide enough to take in part of the neighbours' states, so its weight in the filled states can be too high.", "The values leave out spin–orbit coupling.", "The remaining notes are on the crystal's structure and ground state.", "Nearly all the compounds of Ra from which the hull is built are copies of like elements' compounds, so a missing competing phase is likelier than usual.", "r²SCAN+rVV10 can choose the wrong magnetic order, or give one to a crystal that really has none."], "caution": "The crystal's structure or ground state is in some doubt; see the notes after the results.", "structure": {"cell": {"a": 14.689, "b": 4.058, "c": 7.072, "beta": 91.83}, "sites": [["Ra", "4i", 0.141, 0, 0.4053], ["Ra", "4i", 0.3565, 0, 0.094], ["N", "4i", 0.0162, 0, 0.0814], ["N", "4i", 0.2632, 0, 0.7496]], "relaxed_in": "r²SCAN+rVV10", "starting_structure": "a guess, made by putting other elements into another crystal's structure, with its cell estimated from like compounds, by learned potentials and a fit to DFT's volumes"}, "values": {"filled_shells": {"N 2p": {"electrons_per_atom": 4.2, "centre_eV": -2.44, "lower_mark_eV": -7.6, "upper_mark_eV": -0.3}}, "shares_within_0.3_eV_of_the_valence_band_top_percent": {"N 2p": 70, "Ra 6d": 24, "the rest": 6}, "shares_within_0.3_eV_of_the_conduction_band_bottom_percent": {"Ra 6d": 38, "N 2p": 31, "the rest": 31}, "shares_of_the_highest_filled_state_percent": {"N 2p": 75, "Ra 6d": 18, "the rest": 7}, "shares_of_the_lowest_empty_state_percent": {"N 2p": 19, "Ra 6d": 17, "the rest": 64}}, "ground_state": {"method": "r²SCAN+rVV10", "program": "our DFT code", "energy_above_hull_meV_per_atom": 27, "magnetic_order": "antiferromagnetic"}, "notes_on_the_results": {"notes": ["The remaining notes are on the crystal's structure and ground state.", "Where a spin is spread over several atoms, as here, the gap in r²SCAN+rVV10 was typically about half of HSE06's in our tests."]}, "run_times": {"this_property": ["Our DFT code, r²SCAN+rVV10 single point with density of states, 2 runs (16 atoms, 80 k-points, 8×8×8 k-mesh for the density of states, spin-polarised): 2.6 to 5.4 min each on 16 vCPUs.", "Of these, the runs added for the analysis of the shells (methods run: r²SCAN+rVV10) used 42 vCPU-minutes.", "Of these, the runs added for the analysis of the band edges (methods run: r²SCAN+rVV10) used 86 vCPU-minutes.", "A calculation may also rest on runs that weren't added for it."]}}